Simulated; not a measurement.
{"series": "Pairs of N on a site of P with a defect on a site of P in zinc-blende GaP, at the charge -1", "what_changes": "the partner", "about": "These values are gathered from the members' own records, and the series may have further members that aren't given here. A pair of members is compared in the methods that have both. The methods disagree on it if two put it in opposite orders, each by more than any stated margin, and it's otherwise too close to tell if one is within that margin. Signs are counted likewise. A percentage is null where the mean size is within the margin. Agreement between methods doesn't show that they're right.", "quantities": [{"quantity": "the relaxation volume with the Fermi level tied to the valence band's edge, in Å³", "methods_and_checks": ["Plane-wave PAW DFT, from supercells' stresses, with each method on its own lattice. Against measurements, and as a share of their mean size, HSE06 missed the volumes of 12 dopants in Si, Ge, GaAs and diamond by 20% on average, the pressure shifts of 16 levels in Si, Ge, GaAs and InP by 19%, and the traceless dipoles of 6 defects in Si and diamond by 26%, with every clear sign right. Most of those levels' shifts are largely the band's own. No other host was checked, and so no oxide or nitride."], "members": [{"member": "O on a site of P", "HSE06": -36.0, "DD-r²SCAN": -35.2, "r²SCAN": -35.3}, {"member": "a vacancy of P", "HSE06": -41.2, "DD-r²SCAN": -40.3, "r²SCAN": -40.2}], "agreement": {"margin": 0.7, "all methods": {"on_each_member's_sign": {"agree": 2, "disagree": 0}, "on_each_pair's_order": {"agree": 1, "disagree": 0}}, "DD-r²SCAN against HSE06": {"on_each_member's_sign": {"agree": 2, "disagree": 0}, "on_each_pair's_order": {"agree": 1, "disagree": 0}, "mean_difference": 0.85, "mean_absolute_difference_as_percent_of_the_mean_size": 2.2, "mean_absolute_difference_in_changes_between_members_as_percent_of_their_mean_size": 1.9}, "r²SCAN against HSE06": {"on_each_member's_sign": {"agree": 2, "disagree": 0}, "on_each_pair's_order": {"agree": 1, "disagree": 0}, "mean_difference": 0.85, "mean_absolute_difference_as_percent_of_the_mean_size": 2.2, "mean_absolute_difference_in_changes_between_members_as_percent_of_their_mean_size": 5.8}}}]}